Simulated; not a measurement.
{"film": "amorphous InGaZnO₄ (cooled at 270 K/ps)", "defect": "an added O₂ molecule", "method": "Plane-wave PAW DFT in our DFT code, at the one k-point (¼, ¼, ¼) and at the film's own fixed lattice. r²SCAN found the structures, with the middle of a smooth cutoff at 330 eV in the searches and then at 540 eV. HSE06, DD-PBE0 and HISS are single points at those structures, at 510 eV. DD-PBE0 has 1/ε∞ = 0.279 of exact exchange, by the film's calculated ε∞, and HISS is a double range-separated hybrid. An even number of electrons was relaxed without spin, and then tested for a lower magnetic state in r²SCAN, but not in the hybrids. \"HSE06, relaxed\" is no single point, but has each structure converged again in HSE06. At each charge DFT relaxed starting structures about the site. Where a first round of those gave a form of the wanted sort, with an even number of electrons, a learned potential proposed more. The lowest form of that sort was taken, which needn't be the lowest in the cell. Where hops were searched, it then settled, step by step, into any lower minimum that it reaches with its charge kept, either over less than 0.2 eV or, if that minimum is no hop away, by a way no higher than its lowest hop. The film wasn't annealed about it. The two added O stay bonded: as a molecule at 0, a superoxide at −1 and a peroxide at −2. Unlike other even forms, the molecule was relaxed with spin, as a triplet, and has to keep at least 1.4 of its spin of 2 on its own atoms. Two separate added O may lie lower, and so may the charge −4, as two oxide ions. The first starts lay within about 3.5 Å of the chosen O, and were followed wherever they relaxed to. No dispersion correction was added, which would lower a molecule's energy in the film. Its turning and rattling are treated as harmonic vibrations, which is crude in a wide void. A hop moves the defect by over 1.5 Å, or changes which anions are bonded to each other. It keeps its charge all the way, and in r²SCAN has a barrier back of at least 0.15 eV. Ways on which the charge leaves for a band weren't aimed at, and don't count. A hop may only cross the void that it's in, and leaving that can take several times as much, so the lowest doesn't show how mobile it is. It starts beside its cell's widest void, so the barriers to leaving that are probably higher than those between narrower places. Only the triplet's moves to other voids were aimed at, and at most sites only to those in which the molecule has at least 1.6 of its spin. That shuts out narrow voids, and any where it shares its spin with the film's O. A way counts if it keeps 1.4 at every minimum, though it may have less at a saddle. Splitting, or bonding to the film's O as a singlet, may be easier. A hop's barrier is r²SCAN's highest saddle over the start, with no zero-point energy or correction for images. Where it has several, those within 0.1 eV of that one were tested too, and some lower ones, as where its prefactor is large. Its rate adds the waiting time over any of them that lengthens the wait by a quarter or more in some method. An untested one may still be the slowest. A rate is along that one way, and counts no time in any minimum but the start. A hop's end may fall further. A single hop may be undone, so these aren't the activation energies of diffusion. Rates are from harmonic transition-state theory with quantum modes and no thermal expansion, times Skodje and Truhlar's tunnelling factor for a parabolic barrier. A prefactor is one saddle's rate divided by exp(−barrier/kT), so it includes the zero-point energy, which the barrier leaves out. Every method's rate has r²SCAN's prefactor, in which any other mode within 15 cm⁻¹ of zero counts as 15. A hop is a site's lowest of its sort in r²SCAN, even where the defect would sooner ionise. A site has no value where none of that sort was converged, and may have none where its search suggests a lower one, so those that have one needn't be typical. Nor has it one in a method in which the hop is shallow, with a filled level at its start or a counted saddle over the conduction edge or within 0.3 eV of it. Of a site's hops that end with the same sort of bonds among anions, only the lowest counts, and none does where a lower way was left unjoined. Two sites that lead to one form and hop count once. Each quantity is over the sites that have it in all the methods shown, if there are at least four, and a method that lacks over a fifth of its sites isn't shown. Any groups are by the metals about the defect's anion at the start.", "film's_making": "The film is modelled by 8 cubic, periodic and stoichiometric cells of 168 atoms, with no surface and no hydrogen of their own. A learned potential cooled each from a melt, at 270 K/ps from 1,900 to 700 K, at no pressure. r²SCAN relaxed the cells to zero pressure, though a cube keeps a shear stress of about 1 GPa, and aged them: it put a vacancy (neutral, and +2) or a proton at each O, or a hydride beside each metal atom, relaxed, undid that and relaxed again, and kept any form that was over 0.04 eV lower with no O–O or metal–metal bond. A wider search can still find lower ones. A sputtered or ALD film isn't made so, and its structure may differ.", "known_errors": {"hops": "At 14 sites of seven such defects in two compositions, r²SCAN's search was repeated with about twice the starts and paths. Two, of F and Cl in an O's place, found lower starts and hadn't ended. Of the others' 14 lowest barriers, eight stayed within 0.05 eV, and six fell, by 3 to 23%, so a lower hop is often missed. Converged again in cells four times as large, in r²SCAN at the lower cutoff, 13 barriers moved by 0.06 eV (root mean square; 4% of their mean), and one of them by about 20%. Another, which moves 26 atoms, didn't converge there. At the same structures, 94 r²SCAN barriers, none of them O₂'s, differed in VASP by 0.05 eV (root mean square; 4% of their mean), and the oxide ion's by 9%. Against the RPA at the same structures, 131 barriers of F, Cl, N₂ and the oxide ion differed by 8% in r²SCAN, 4% in HSE06, 5% in DD-PBE0 and 14% in HISS (root mean squares, over their mean of 1.3 eV). These defects' prefactors weren't tested, and nor was the harmonic approximation."}, "lab_check": {"hops": "We know of no measured barrier or rate that is surely this defect's, so these values are unchecked."}, "density_g/cm³": 5.75, "sites": "8 in 8 cells, each an O that was chosen beside its cell's widest void", "of_which_are_in_a_lower_form_of_their_cell,_to_which_the_defect_led,_and_needn't_be_typical": 1, "sites_at_which_a_hop_was_found,_by_charge": {"0": 8}, "the barrier of the lowest hop found at charge 0 (O₂ moves to another place), in eV": {"sites": 7, "mean": {"r²SCAN": 1.5, "HSE06": 1.6, "DD-PBE0": 1.6, "HISS": 1.64, "HSE06, relaxed": 1.59}, "standard_deviation": {"r²SCAN": 1.31, "HSE06": 1.52, "DD-PBE0": 1.54, "HISS": 1.65, "HSE06, relaxed": 1.49}, "least": {"r²SCAN": 0.32, "HSE06": 0.22, "DD-PBE0": 0.21, "HISS": 0.2, "HSE06, relaxed": 0.25}, "most": {"r²SCAN": 3.38, "HSE06": 3.81, "DD-PBE0": 3.85, "HISS": 4.07, "HSE06, relaxed": 3.75}, "note": "At 7 of them, in some method and with electrons at the conduction edge, the defect may sooner change its charge."}, "log10 of the rate per second of the lowest hop found at charge 0 (O₂ moves to another place), at 100 °C": {"sites": 7, "mean": {"r²SCAN": -8.5, "HSE06": -9.8, "DD-PBE0": -9.8, "HISS": -10.4, "HSE06, relaxed": -9.7}, "standard_deviation": {"r²SCAN": 18.0, "HSE06": 20.7, "DD-PBE0": 21.0, "HISS": 22.5, "HSE06, relaxed": 20.3}}, "log10 of the rate per second of the lowest hop found at charge 0 (O₂ moves to another place), at 250 °C": {"sites": 7, "mean": {"r²SCAN": -2.7, "HSE06": -3.6, "DD-PBE0": -3.6, "HISS": -4.0, "HSE06, relaxed": -3.5}, "standard_deviation": {"r²SCAN": 12.9, "HSE06": 14.8, "DD-PBE0": 15.0, "HISS": 16.1, "HSE06, relaxed": 14.6}}, "log10 of the rate per second of the lowest hop found at charge 0 (O₂ moves to another place), at 400 °C": {"sites": 7, "mean": {"r²SCAN": 0.6, "HSE06": -0.1, "DD-PBE0": -0.2, "HISS": -0.5, "HSE06, relaxed": -0.1}, "standard_deviation": {"r²SCAN": 10.1, "HSE06": 11.6, "DD-PBE0": 11.8, "HISS": 12.6, "HSE06, relaxed": 11.4}}}